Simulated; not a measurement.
{"formula": "Ca2Zr7O16", "space_group": "R-3", "property": "lattice thermal conductivity", "of": {"temperature_K": 300}, "method": {"name": "the phonons' Boltzmann equation with three-phonon, four-phonon and isotope scattering, and wave-like tunnelling between branches, on forces from r²SCAN", "program": "The DFT code, phono3py 4.13 and FourPhonon 1.3, with our own scripts for the force constants", "known_error": "In our test of r²SCAN near 300 K on 44 crystals that are bonded in three dimensions, it lay typically 13% above single crystals' measured values and 50% above polycrystals', and one in ten was off by a factor of 2."}, "notes": ["The crystal is taken as perfectly ordered, and any mixing of its elements on one kind of site, as in a solid solution, would usually lower the conductivity, and greatly if their masses differ widely.", "The conductivity is a mean over directions, for the perfect lattice as it is at 0 K, whether or not that survives to this temperature.", "The force constants were fitted to the forces in 56 randomly displaced supercells, with Born charges found by perturbation theory with r²SCAN.", "The strongest bonds set the cubic forces' share, which says little of a loosely held atom.", "The carriers' medians are weighted by the heat that each mode carries, and that of the free path needn't be the product of the other two. These medians follow whichever modes still carry the heat, so more scattering can raise them.", "Branches are counted from the lowest at each wavevector.", "The phonons' mesh has 225 wavevectors, and a listed mode's share of the heat is that of all its equivalent wavevectors together. The modes nearest Γ also stand for the longer waves that the mesh misses, so their shares, and those of the lowest frequencies, depend on the mesh.", "Tunnelling between branches is in the conductivity, and is left out of the shares of the heat and of the medians.", "The grains' walls are taken to scatter every phonon. The values by axis within one grain have the bulk crystal's tunnelling.", "An element's sites are numbered in the order in which the structure lists them.", "Wavevectors q are in the reciprocal axes of the conventional cell.", "The remaining notes are on the crystal's structure and ground state.", "The gap in r²SCAN is typically 20 to 30% too narrow, by our tests."], "structure": {"cell": {"a": 6.368, "c": 26.512}, "sites": [["Ca", "6c", 0, 0, 0.3331], ["Zr", "3a", 0, 0, 0], ["Zr", "18f", 0.001, 0.3734, 0.8862], ["O", "6c", 0, 0, 0.2386], ["O", "6c", 0, 0, 0.425], ["O", "18f", 0.0086, 0.2903, 0.9599], ["O", "18f", 0.0142, 0.2906, 0.1361]], "relaxed_in": "r²SCAN", "starting_structure": "a guess, made by putting other elements into another crystal's structure, and relaxing or resizing it with learned potentials"}, "values": {"conductivity_W_per_m_K": 4.7, "conductivity_by_axis_W_per_m_K": {"a": 4.7, "b": 4.7, "c": 4.5}, "isotopically_pure_conductivity_W_per_m_K": 4.7, "conductivity_in_100_nm_grains_W_per_m_K": 3.5, "conductivity_by_axis_within_one_100_nm_grain_W_per_m_K": {"a": 3.6, "b": 3.6, "c": 3.3}, "frequency_below_which_heat_is_carried_in_100_nm_grains_cm-1": {"50%": 89, "90%": 214}, "percent_of_heat_by_the_lowest_three_branches_in_100_nm_grains": 76, "lattice_thermal_diffusivity_mm2_per_s": 1.8, "isochoric_heat_capacity_MJ_per_m3_K": 2.57, "heat_carriers": {"median_free_path_nm": 31, "median_speed_km_per_s": 4.0, "median_lifetime_ps": 5.8, "percent_of_heat_capacity_that_carries_half_the_heat": 0.55}, "frequency_below_which_heat_is_carried_cm-1": {"50%": 83, "90%": 160}, "percent_of_heat_by_frequency_cm-1": {"0 to 50": 17, "50 to 100": 61, "100 to 150": 11, "150 to 200": 3, "200 to 250": 3, "250 to 300": 2, "over 300": 4}, "percent_of_heat_by_branch": {"1": 22, "2": 36, "3": 26, "4": 3, "5": 2, "6": 0, "7 to 75": 12}, "modes_that_carry_the_most_heat": [{"branch": 2, "at": "q = (1/5, 0, 0)", "equivalent_wavevectors": 6, "frequency_cm-1": 54, "speed_km_per_s": 4.2, "lifetime_ps": 22, "percent_of_heat": 7.9}, {"branch": 3, "at": "q = (1/5, 0, 0)", "equivalent_wavevectors": 6, "frequency_cm-1": 89, "speed_km_per_s": 6.8, "lifetime_ps": 5.8, "percent_of_heat": 5.3}, {"branch": 3, "at": "q = (0, 0, 1/3)", "equivalent_wavevectors": 2, "frequency_cm-1": 32, "speed_km_per_s": 7.7, "lifetime_ps": 46, "percent_of_heat": 4.7}, {"branch": 2, "at": "q = (1/5, 0, 1/3)", "equivalent_wavevectors": 6, "frequency_cm-1": 54, "speed_km_per_s": 4.2, "lifetime_ps": 15, "percent_of_heat": 4.6}, {"branch": 3, "at": "q = (0, 1/5, 1/3)", "equivalent_wavevectors": 6, "frequency_cm-1": 95, "speed_km_per_s": 6.7, "lifetime_ps": 5.6, "percent_of_heat": 4.4}, {"branch": 2, "at": "q = (0, 1/5, 1/3)", "equivalent_wavevectors": 6, "frequency_cm-1": 55, "speed_km_per_s": 4.2, "lifetime_ps": 13, "percent_of_heat": 4.1}, {"branch": 3, "at": "q = (1/5, 0, 1/3)", "equivalent_wavevectors": 6, "frequency_cm-1": 94, "speed_km_per_s": 6.5, "lifetime_ps": 5.1, "percent_of_heat": 3.8}, {"branch": 1, "at": "q = (0, 0, 1/3)", "equivalent_wavevectors": 2, "frequency_cm-1": 18, "speed_km_per_s": 4.3, "lifetime_ps": 80, "percent_of_heat": 2.6}], "heat_capacity_weighted_anharmonic_linewidth_percent_of_frequency": 2.8, "cubic_forces_at_classical_thermal_displacements_percent_of_harmonic": 13, "four_phonon_percent_of_heat_carrying_phonons_scattering": 5, "tunnelling_percent_of_conductivity": 16}, "ground_state": {"method": "r²SCAN", "program": "dft", "energy_above_hull_meV_per_atom": 0, "magnetic_order": "none"}, "notes_on_the_results": {"notes": ["The conductivity would be 5% higher without four-phonon scattering, and unchanged in the relaxation-time approximation.", "Our own correction for the longest sound waves, which phono3py's mesh samples poorly, gives 7% of the conductivity.", "Tunnelling isn't calculated again for the mean values without four-phonon scattering, with one isotope of each element and in grains, but is held at 0.77 W/(m K).", "By the fitted force constants, the lowest optical mode at Γ is 116 cm⁻¹, moving the atoms mostly perpendicular to c, with 40% of its kinetic energy on Zr (21% on Zr2 and 20% on Zr1), 38% on Ca and 21% on O (15% on O3); and the lowest mode of the waves that double the cell, at q = (0, 0, 3/2), is 70 cm⁻¹, moving the atoms mostly perpendicular to c, with 77% of its kinetic energy on Zr (77% on Zr2) and 23% on O (13% on O4).", "A separate calculation of its harmonic spectrum, by frozen waves, found no imaginary mode at its own wavevectors."]}, "run_times": {"this_property": ["Drawing of randomly displaced supercells: 3 s on 4 vCPUs (AMD EPYC).", "r²SCAN single point, 60 runs: from 7 s (75 atoms, 4 k-points) to 30 s (125 atoms, 6 k-points) on 16 vCPUs (AMD EPYC), summing to 16 min.", "r²SCAN DFPT permittivity and Born charges with their ground state (25 atoms, 32 k-points, further k-points of its own for the field's response): 13 s on 16 vCPUs (AMD EPYC).", "phono3py and FourPhonon, phonon Boltzmann transport with three-phonon scattering and randomly sampled four-phonon processes, after a fit of force constants to given forces (25 atoms, 225 three-phonon q-points): 4.7 min on 16 vCPUs (Intel Xeon).", "Together these used 5.4 vCPU-hours."]}}